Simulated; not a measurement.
{"formula": "Ba4Ru3TaO12", "space_group": "R-3m", "property": "Bader charges", "method": {"name": "r²SCAN, with Bader's analysis of the density", "program": "our DFT code", "known_error": "In our tests on over 100 crystals, our DFT code's and VASP's mean charges of an element differed by 0.01 e in the median, and by about 0.3 e at most, in perchlorates, where our DFT code's match a calculation with all the electrons."}, "notes": ["Sites are numbered by element in the order of the structure's list, and are given only where an element's atoms differ by 0.05 e or more.", "A Bader charge is not an oxidation state: in a salt it's usually smaller, and in an alloy it also counts how the atoms share the space.", "Our own script averages the atoms' charges, and gives any maximum of the density on a bond between two like atoms of a non-metal or metalloid to those atoms.", "The values leave out spin–orbit coupling.", "The remaining notes are on the crystal's structure and ground state.", "The magnetic orders were compared without spin–orbit coupling, which is strong on Ru, and can change which is lowest.", "r²SCAN can choose the wrong magnetic order, or give one to a crystal that really has none."], "caution": "The crystal's structure or ground state is in some doubt; see the notes after the results.", "values": {"mean_charges_e": {"Ba": 1.62, "Ru": 1.64, "Ta": 2.94, "O": -1.2}, "charges_of_unlike_sites_e": {"Ru1": 1.59, "Ru2": 1.67, "O1": -1.12, "O2": -1.27}, "mean_basin_volumes_Å3": {"Ba": 21.9, "Ru": 10.7, "Ta": 8.9, "O": 12.3}}, "structure": {"cell": {"a": 5.77, "c": 28.692}, "sites": [["Ba", "6c", 0, 0, 0.2138], ["Ba", "6c", 0, 0, 0.371], ["Ru", "3a", 0, 0, 0], ["Ru", "6c", 0, 0, 0.0878], ["Ta", "3b", 0, 0, 0.5], ["O", "18h", 0.1561, 0.8439, 0.9558], ["O", "18h", 0.1636, 0.8364, 0.5393]], "relaxed_in": "r²SCAN", "starting_structure": "a guess, made by putting other elements into another crystal's structure, and relaxing or resizing it with learned potentials"}, "ground_state": {"method": "r²SCAN", "program": "our DFT code", "energy_above_hull_meV_per_atom": 0, "magnetic_order": "antiferromagnetic"}, "notes_on_the_results": {"notes": ["The remaining notes are on the crystal's structure and ground state.", "In its magnetic order, a distortion strains the crystal by up to 0.6% and shifts atoms by up to 0.02 Å, which is averaged out in the structure that is given.", "The ground state's band edges weren't searched for again with spin–orbit coupling, so its gap with that may be too wide.", "Without a U, the gap in r²SCAN of a compound with moments on an open d shell can be several times too narrow."]}, "run_times": {"this_property": ["Our DFT code, r²SCAN single point with Bader charges (40 atoms, 80 k-points, spin-polarised): 3.5 min on 16 vCPUs (AMD EPYC)."]}}